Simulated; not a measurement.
{"series": "Local modes of Mg_B–H_i in cubic BN, by charge", "what_changes": "the charge", "about": "These values are gathered from the members' own records, and the series may have further members that aren't given here. A pair of members is compared in the methods that have both. The methods disagree on it if two put it in opposite orders, each by more than any stated margin, and it's otherwise too close to tell if one is within that margin. Signs are counted likewise. A percentage is null where the mean size is within the margin. Agreement between methods doesn't show that they're right.", "quantities": [{"quantity": "the harmonic wavenumber of the highest local vibrational mode of the defect's light atoms and their neighbours, in cm⁻¹", "methods_and_checks": ["Plane-wave PAW DFT in VASP, by finite displacements, in cells of 64 to 224 sites. Each method relaxes the defect itself, on one fixed lattice. A mode counts as local only outside the host's phonon bands, so a defect with none may still vibrate faster than one whose mode lies in a gap between them. Another method's value is for the mode that is highest in r²SCAN, though it may not be that method's own highest. It's r²SCAN's value times their ratio, which may be from a smaller cell or fewer k-points. A small v is a vacancy. For modes of H, r²SCAN passed a check against 43 measured lines, mostly stretches, in Si, Ge, III–V and II–VI compounds and oxides. Taking the anharmonic fundamental where one is given, it was 3.3% off on average and 12% at worst, and its changes between defects in one host were 15% off, with the right sign in all 61 that were over 3%. Ten of those stretches have only a harmonic value, which was 5% too high on average. With the same anharmonic shifts, HSE06 was about 4% off (mostly too high), PBEsol 6% (mostly too low) and RPBE 3%."], "members": [{"member": "-2", "note": "In r²SCAN it lies 116% above the host's phonon bands. The light atom with the largest share is H (96%), which is nearest to B at 1.16 Å and Mg at 1.59 Å.", "r²SCAN": 2834.0, "HSE06": 2864.0, "PBEsol": 2615.0, "RPBE": 2678.0}, {"member": "0", "note": "In r²SCAN it lies 176% above the host's phonon bands. The light atom with the largest share is H (94%), which is nearest to N at 0.99 Å.", "r²SCAN": 3617.0, "HSE06": 3596.0, "PBEsol": 3364.0, "RPBE": 3475.0}], "agreement": {"margin": 10.0, "all methods": {"on_each_member's_sign": {"agree": 2, "disagree": 0}, "on_each_pair's_order": {"agree": 1, "disagree": 0}}, "HSE06 against r²SCAN": {"on_each_member's_sign": {"agree": 2, "disagree": 0}, "on_each_pair's_order": {"agree": 1, "disagree": 0}, "mean_difference": 4.5, "mean_absolute_difference_as_percent_of_the_mean_size": 0.8, "mean_absolute_difference_in_changes_between_members_as_percent_of_their_mean_size": 6.5}, "PBEsol against r²SCAN": {"on_each_member's_sign": {"agree": 2, "disagree": 0}, "on_each_pair's_order": {"agree": 1, "disagree": 0}, "mean_difference": -236.0, "mean_absolute_difference_as_percent_of_the_mean_size": 7.3, "mean_absolute_difference_in_changes_between_members_as_percent_of_their_mean_size": 4.3}, "RPBE against r²SCAN": {"on_each_member's_sign": {"agree": 2, "disagree": 0}, "on_each_pair's_order": {"agree": 1, "disagree": 0}, "mean_difference": -149.0, "mean_absolute_difference_as_percent_of_the_mean_size": 4.6, "mean_absolute_difference_in_changes_between_members_as_percent_of_their_mean_size": 1.8}}}]}